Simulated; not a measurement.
{"formula": "YScIr", "space_group": "Pnma", "property": "orbital make-up of the electronic states", "method": {"name": "r²SCAN, with Löwdin's projections of the states", "program": "our DFT code", "known_error": "In our tests on 61 crystals, our DFT code and VASP agreed within 0.05 eV on a centre and 1 point on a share nine times in ten, but another choice of orbitals often changes a share by 10 to 60% of itself, and typically moves a centre by 0.1 eV, or by 0.3 for an early metal's d and 0.7 for a metal's p."}, "notes": ["Our DFT code projects the states on free atoms' orbitals, made orthogonal by Löwdin's method, and our own script averages over energy, so counts and shares are approximate.", "A shell's centre is the mean energy of the middle 80% of its filled states, over all its element's atoms, and its marks are the means around their 10% and 90% points. Its count includes its share of the bonds, so a formally empty shell has one too.", "Energies are from the Fermi level, and states are counted down to −12 eV, or −17 for Y 4d and Sc 3d. A shell may have gaps between its marks, so its centre is a mean and needn't be a level. Weight in a distant band can pull a mark far out, and the centre too.", "Densities of states are of both spins, and are converged to about 5%, except beside narrow peaks and in dips. Those at the Fermi level are averaged over about 0.1 eV, so beside a steep edge they take in its tail.", "The rest of the states lies in shells that aren't named, such as most elements' outer s, or in no orbital, as between the atoms. Most metals' empty p shells aren't projected on, so their neighbours' counts and shares take in part of that weight.", "The d shells of Y and Sc are wide enough to take in part of the neighbours' states, so their weight in the filled states and at the Fermi level can be too high.", "These states are calculated without spin–orbit coupling, which would split Ir 5d."], "caution": "The crystal's structure or ground state is in some doubt; see the notes after the results.", "structure": {"cell": {"a": 7.097, "b": 4.211, "c": 8.822}, "sites": [["Y", "4c", 0.0127, 0.25, 0.1732], ["Sc", "4c", 0.1414, 0.25, 0.5642], ["Ir", "4c", 0.263, 0.25, 0.8955]], "relaxed_in": "r²SCAN", "starting_structure": "a guess, made by putting other elements into another crystal's structure, and relaxing or resizing it with learned potentials"}, "values": {"filled_shells": {"Y 4d": {"electrons_per_atom": 2.0, "centre_eV": -2.23, "lower_mark_eV": -4.0, "upper_mark_eV": -0.2}, "Sc 3d": {"electrons_per_atom": 1.8, "centre_eV": -2.18, "lower_mark_eV": -3.7, "upper_mark_eV": -0.2}, "Ir 5d": {"electrons_per_atom": 8.2, "centre_eV": -2.8, "lower_mark_eV": -3.4, "upper_mark_eV": -2.1}}, "states_at_the_fermi_level_per_eV_per_atom": 0.77, "mean_states_per_eV_per_atom_in_ranges_from_the_fermi_level": {"−1.5 to 0 eV": 0.53, "−0.3 to 0 eV": 0.86, "0 to 0.3 eV": 0.94, "0 to 1.5 eV": 0.99}, "shares_at_the_fermi_level_percent": {"Sc 3d": 37, "Y 4d": 35, "Ir 5d": 7, "the rest": 21}, "states_at_the_fermi_level_per_eV_per_atom_of_its_element": {"Y 4d": 0.81, "Sc 3d": 0.85, "Ir 5d": 0.15}}, "ground_state": {"method": "r²SCAN", "program": "our DFT code", "energy_above_hull_meV_per_atom": 0, "magnetic_order": "none"}, "notes_on_the_results": {"notes": ["Within 1.5 eV of the Fermi level the density of states, per eV and atom and averaged over about 0.1 eV, is highest (1.40) at +1.25 eV. Within 1.5 eV of the Fermi level it is lowest (0.33) at −0.55 eV.", "The remaining notes are on the crystal's structure and ground state.", "Learned potentials relaxed some other structures of this formula and put them higher, and DFT didn't calculate them, so one may still be lower."]}, "run_times": {"this_property": ["Our DFT code, r²SCAN single point with density of states (12 atoms, 180 k-points, 1,280-point k-mesh for the density of states): 32 s on 16 vCPUs (AMD EPYC)."]}}